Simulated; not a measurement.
{"series": "Pairs of a vacancy of Si with a defect on a site of Si in 3C-SiC, at the charge -1", "what_changes": "the partner", "about": "These values are gathered from the members' own records, and the series may have further members that aren't given here. A pair of members is compared in the methods that have both. The methods disagree on it if two put it in opposite orders, each by more than any stated margin, and it's otherwise too close to tell if one is within that margin. Signs are counted likewise. A percentage is null where the mean size is within the margin. Agreement between methods doesn't show that they're right.", "quantities": [{"quantity": "the relaxation volume with the Fermi level tied to the valence band's edge, in Å³", "methods_and_checks": ["Plane-wave PAW DFT, from supercells' stresses, with each method on its own lattice. Against measurements, and as a share of their mean size, HSE06 missed the volumes of 12 dopants in Si, Ge, GaAs and diamond by 20% on average, the pressure shifts of 16 levels in Si, Ge, GaAs and InP by 19%, and the traceless dipoles of 6 defects in Si and diamond by 26%, with every clear sign right. Most of those levels' shifts are largely the band's own. No other host was checked, and so no oxide or nitride."], "members": [{"member": "B on a site of Si", "HSE06": -3.0, "DD-r²SCAN": -2.6, "r²SCAN": -3.2}, {"member": "C on a site of Si", "HSE06": -7.6, "DD-r²SCAN": -7.3, "r²SCAN": -7.3}, {"member": "P on a site of Si", "HSE06": -0.2, "DD-r²SCAN": 0.0, "r²SCAN": -0.1}], "agreement": {"margin": 0.7, "all methods": {"on_each_member's_sign": {"agree": 2, "disagree": 0, "too_close_to_tell": 1}, "on_each_pair's_order": {"agree": 3, "disagree": 0}}, "DD-r²SCAN against HSE06": {"on_each_member's_sign": {"agree": 2, "disagree": 0, "too_close_to_tell": 1}, "on_each_pair's_order": {"agree": 3, "disagree": 0}, "mean_difference": 0.3, "mean_absolute_difference_as_percent_of_the_mean_size": 8.3, "mean_absolute_difference_in_changes_between_members_as_percent_of_their_mean_size": 2.7}, "r²SCAN against HSE06": {"on_each_member's_sign": {"agree": 2, "disagree": 0, "too_close_to_tell": 1}, "on_each_pair's_order": {"agree": 3, "disagree": 0}, "mean_difference": 0.0667, "mean_absolute_difference_as_percent_of_the_mean_size": 5.6, "mean_absolute_difference_in_changes_between_members_as_percent_of_their_mean_size": 6.8}}}]}